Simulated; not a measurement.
{"formula": "Mg4PtZn3", "space_group": "P4/mmm", "property": "plasma frequency and Fermi velocity", "method": {"name": "r²SCAN", "program": "The DFT code and BoltzTraP2 26.3.1", "known_error": "In our tests on 28 metals, its plasma frequencies missed the measured ones by 13% in the median and were mostly too high, most of all in the magnets Fe and FeSn, at 1.7 and 2.6 times the measured."}, "notes": ["BoltzTraP2 interpolated the bands from 924 irreducible k-points. The sums over the Fermi surface are at 300 K, without spin–orbit coupling. The plasma frequency is Drude's, unscreened. All electrons are taken to have one mean free path λ, which isn't calculated. Correlations that make electrons heavier are left out."], "values": {"plasma_frequency_eV": 7.21, "rms_fermi_velocity_1e5_m_per_s": 10.8, "resistivity_times_mean_free_path_1e-16_ohm_m2": 10.8, "lowest_plasma_frequency_eV": 6.76, "highest_plasma_frequency_eV": 7.42, "resistivity_times_mean_free_path_along_best_axis_1e-16_ohm_m2": 10.4, "resistivity_times_mean_free_path_along_worst_axis_1e-16_ohm_m2": 11.7}, "structure": {"cell": {"a": 3.233, "c": 12.891}, "sites": [["Mg", "2g", 0, 0, 0.1142], ["Mg", "2g", 0, 0, 0.3705], ["Pt", "1c", 0.5, 0.5, 0], ["Zn", "1d", 0.5, 0.5, 0.5], ["Zn", "2h", 0.5, 0.5, 0.2404]], "relaxed_in": "r²SCAN", "starting_structure": "a guess, made by putting other elements into a known structure and scaling its cell"}, "ground_state": {"method": "r²SCAN", "program": "dft", "energy_above_hull_meV_per_atom": 100, "magnetic_order": "none"}, "notes_on_the_results": {"notes": ["The plasma frequency is 7.42 eV in the ab plane and 6.76 along c, with a root mean square of 7.21. On their own k-mesh, these sums have 0.29 states per eV and atom at the Fermi level.", "The resistivity times λ is 10.4 × 10⁻¹⁶ Ω m² in the ab plane and 11.7 along c, with a harmonic mean of 10.8."]}, "run_times": {"this_property": ["r²SCAN single point with band energies, 2 runs (8 atoms, 324 k-points): 12 s (bands at 72 k-points) and 13 s (bands at 162 k-points) on 4 vCPUs (AMD EPYC).", "r²SCAN single point with band energies, 5 runs (8 atoms, 324 k-points): from 7 s (bands at 360 k-points) to 10 s (bands at 924 k-points) on 16 vCPUs (AMD EPYC), summing to 41 s.", "BoltzTraP2, band interpolation and Boltzmann transport, 4 runs (8 atoms): from 8 s (4 bands, 72 irreducible k-points) to 16 s (6 bands, 924 irreducible k-points) on 4 vCPUs (AMD EPYC), summing to 44 s.", "Together these used 16 vCPU-minutes."]}}